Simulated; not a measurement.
{"formula": "FrEuMnSe3", "space_group": "Cmcm", "property": "plasma frequency and Fermi velocity", "method": {"name": "r²SCAN+rVV10", "program": "The DFT code and BoltzTraP2 26.3.1", "known_error": "In our tests on 28 metals, its plasma frequencies missed the measured ones by 13% in the median and were mostly too high, most of all in the magnets Fe and FeSn, at 1.7 and 2.6 times the measured."}, "notes": ["BoltzTraP2 interpolated the bands from 684 irreducible k-points. The sums over the Fermi surface are at 300 K, without spin–orbit coupling. The plasma frequency is Drude's, unscreened. All electrons are taken to have one mean free path λ, which isn't calculated. Correlations that make electrons heavier are left out.", "These are the figures of the magnetic order that is given, and can change much with that order.", "The remaining notes are on the crystal's structure and ground state.", "Nearly all the compounds of Fr from which the hull is built are copies of like elements' compounds, so a missing competing phase is likelier than usual.", "r²SCAN puts Eu's filled 4f levels too high, which narrows the gap of a compound of divalent Eu or closes it, and its volume can be 5% too small.", "Without a U, r²SCAN+rVV10 can turn an insulating sulfide or selenide with moments into a metal, as r²SCAN did GaV₄S₈ in our tests, though most such metals had no gap in HSE06 either.", "r²SCAN+rVV10 can give a metal moments that are too large, or that the real one lacks, and can choose the wrong order."], "caution": "The crystal's structure or ground state is in some doubt; see the notes after the results.", "values": {"plasma_frequency_eV": 1.29, "rms_fermi_velocity_1e5_m_per_s": 1.87, "resistivity_times_mean_free_path_1e-16_ohm_m2": 61.7, "lowest_plasma_frequency_eV": 0.31, "highest_plasma_frequency_eV": 1.77, "resistivity_times_mean_free_path_along_best_axis_1e-16_ohm_m2": 31.7, "resistivity_times_mean_free_path_along_worst_axis_1e-16_ohm_m2": 609, "spin_polarisation_of_current_percent": 100}, "structure": {"cell": {"a": 4.279, "b": 15.911, "c": 11.41}, "sites": [["Fr", "4c", 0, 0.2637, 0.25], ["Eu", "4a", 0, 0, 0], ["Mn", "4c", 0, 0.5437, 0.25], ["Se", "4c", 0, 0.954, 0.25], ["Se", "8f", 0, 0.38, 0.5629]], "relaxed_in": "r²SCAN+rVV10", "starting_structure": "a guess, made by putting other elements into another crystal's structure, with its cell estimated from like compounds, by learned potentials and a fit to DFT's volumes"}, "ground_state": {"method": "r²SCAN+rVV10", "program": "dft", "energy_above_hull_meV_per_atom": 27, "magnetic_order": "ferromagnetic", "kind_of_order_is_decided_in_this_method": false}, "notes_on_the_results": {"notes": ["The plasma frequency is 1.77 eV along a, 1.32 along c and 0.31 along b, with a root mean square of 1.29.", "The resistivity times λ is 31.7 × 10⁻¹⁶ Ω m² along a, 64.6 along c and 609 along b, with a harmonic mean of 61.7.", "The mean plasma frequency is 1.29 eV for the majority spin and 0.00 eV for the minority spin, which add in squares. In these sums the two spins have 0.59 and 0.00 states per eV and atom. With one relaxation time, the current's spin polarisation is 100%, in favour of the majority spin.", "The remaining notes are on the crystal's structure and ground state.", "The magnetic order is undecided, since the lowest states are too close to rank with confidence."]}, "run_times": {"this_property": ["r²SCAN+rVV10 single point with band energies, 8 runs (12 atoms, 288 k-points, spin-polarised): from 82 s (bands at 120 k-points) to 6.6 min (bands at 342 k-points) on 16 vCPUs, summing to 29 min.", "BoltzTraP2, band interpolation and Boltzmann transport, 4 runs (12 atoms, 8 bands): from 2 s (120 irreducible k-points) to 3 s (684 irreducible k-points) on 4 vCPUs (AMD EPYC), summing to 10 s.", "Together these used 7.7 vCPU-hours."]}}